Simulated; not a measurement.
{"reaction": "Sc(MeCp)3 + AlCl3 → Sc(MeCp)2Cl + Al(MeCp)Cl2", "what": "Exchange of ligands in the gas: MeCp on Sc changes places with Cl on the Al of AlCl3.", "abbreviations": {"MeCp": "methylcyclopentadienyl, C6H7"}, "about": "One reaction of two uncharged molecules in the gas. The first is a precursor for atomic layer or chemical vapour deposition, a fragment of one or the product of its earlier exchanges, and the other a co-reactant, etchant, by-product or radical that it may meet. Such reactions run where doses overlap, and are only analogues of those on a surface. The reaction was listed by rule, so the same pair may react faster in another way, and its molecules may never have been made. Each is taken as a monomer, though some, such as BH3 and many of Al's, dimerise. Formulas show which atoms are joined, and no multiple bonds.", "method": {"program": "PySCF 2.15.1, in Gaussian basis sets with density fitting. Elements beyond Kr have scalar-relativistic core potentials, and lighter ones no relativity.", "search": "The learned potential OrbMol-v2 searched each molecule's shapes, conformers and spins. It sought the path from random guesses with the bonds half made, and by drawing the free molecules together, and followed each saddle down on both sides. Isomers of one complex are taken to interconvert freely.", "structures": "The lowest few forms of each molecule and the lowest path's saddles were relaxed in ωB97X-D3(BJ), in def2-TZVP with def2-SVP on C and H. So were that path's intermediates, and the reactants' complex and the deepest one where the potential binds them by over 34 kJ/mol, in one whole spin. That functional also gave the harmonic vibrations (by finite differences), the dipoles, the Mayer bond orders and the Hirshfeld charges, whose free atoms are spherical, spin-restricted Hartree–Fock ones.", "energies": "Single points on those structures in def2-TZVPD, with no counterpoise correction. ωB97M-V is the main method, and each molecule has the spin that is lowest in it. Open shells are unrestricted, and so is a singlet saddle, pair's complex or molecule with a partly filled d shell, where ωB97X-D3(BJ) finds that lower. Those states were tested for stability only in that functional, from which the others start. The d⁰ molecules of Cr, Ru and Os were tested too, unless a doubt says otherwise, but are taken as open shells only where all four functionals prefer that by 8 kJ/mol or more, since exact exchange favours it. Other singlet molecules are restricted and untested. r²SCAN has no exact exchange, and usually puts barriers too low. Spin–orbit coupling is left out, but for the levels of free O, OH and halogen atoms, which are from separate first-order PBE0 runs in our DFT code.", "thermal_terms": "Ideal gases at 1 bar, of rigid rotors with unscaled harmonic vibrations, each in one conformer. The entropy of modes under about 100 cm⁻¹ is damped by Grimme's formula. All the methods share these terms.", "rates": "Transition-state theory from the free reactants over each saddle, with Eckart's tunnelling. That is in series with their meeting, as hard spheres 5 Å across, and with the products' parting, by detailed balance with such a meeting (or for a single product, with its falling apart at kT/h). They're forward rates, in the limit of high pressure, with any complex in a steady state. An error of 10 kJ/mol changes one eightfold at 300 °C. The shared entropies' error can be tenfold too, and isn't in the spread."}, "known_errors": ["Against measurements on small molecules, ωB97M-V missed three of our five marks. Its reaction enthalpies are off by 7 kJ/mol on average (8%) in 27 cases with no transition metal, which passed, and by 20 (24%) in 14 with one, which missed. Its 16 rates of abstraction are off threefold on average, which passed. Its 12 other rates are off twentyfold, and their changes between like cases by 106%, which missed. The worst are its only two of transition metals: Ti(NMe2)4 with NH3 is ten million times too slow, for no known reason, and Fe(CO)4 with H2, which changes spin, 20,000 times too fast. Its 20 activation energies are off by 7 kJ/mol (42%), which missed. In that order CCSD(T), which lacks that Ti case, is off by 6%, 16%, elevenfold, eightfold and 21%. Four more cases have no calculated rate. Nearly all the rates are of silanes and germanes, and none is of Mo, W, Ru, Rh or Ir, nor of an exchange between centres, a silylation, an addition to an oxo or a transfer of O.", "In 47 random cases with a rate, most of them small, a separate search from other random starts gave one over ten times higher in 1 (2%), by 300,000 times, and over ten times lower in 2.", "DFT refines only the potential's lowest saddle for a stage, unless that fails. "], "molecules": {"Sc(MeCp)3": {"spin": "singlet", "reacting_bonds": ["Sc–C 2.50 Å, order 0.35; summed over that group's 5 donor atoms, 1.63"], "charges_e": ["Sc +0.42"], "dipole_D": 0.89, "symmetry_number": 3}, "AlCl3": {"spin": "singlet", "reacting_bonds": ["Al–Cl 2.07 Å, order 1.27"], "charges_e": ["Al +0.54"], "dipole_D": 0.0, "symmetry_number": 6}, "Sc(MeCp)2Cl": {"spin": "singlet", "reacting_bonds": ["Sc–Cl 2.37 Å, order 0.97"], "charges_e": ["Sc +0.43"], "dipole_D": 2.97, "symmetry_number": 1}, "Al(MeCp)Cl2": {"spin": "singlet", "reacting_bonds": ["Al–C 2.19 Å, order 0.48; summed over that group's 5 donor atoms, 2.15"], "charges_e": ["Al +0.46"], "dipole_D": 4.4, "symmetry_number": 1}}, "reaction_enthalpy_at_298_K_kJ_mol": {"ωB97M-V": -56.7, "PW6B95-D3(BJ)": -53.3, "PBE0-D3(BJ)": -63.8, "r²SCAN-D4": -57.9, "range": "10.5 kJ/mol, 18% of their mean size", "signs": "agree"}, "of_which_zero_point_kJ_mol": 0.6, "reaction_entropy_at_298_K_J_mol_K": 30.3, "ωB97M-V_reaction_free_energy_at_1_bar_kJ_mol": {"100 °C": -68.1, "200 °C": -71.3, "300 °C": -74.6, "400 °C": -77.9}, "paths": [{"whole_spin": "singlet", "tries": 116, "path": "The lowest found. A lower one may exist.", "stages": [{"imaginary_mode_cm-1": "47i", "enthalpy_over_the_free_reactants_at_298_K_kJ_mol": {"ωB97M-V": -83.7, "PW6B95-D3(BJ)": -77.1, "PBE0-D3(BJ)": -97.6, "r²SCAN-D4": -91.7, "range": "20.5 kJ/mol, 23% of their mean size", "signs": "agree"}, "of_which_zero_point_kJ_mol": 2.1, "entropy_at_298_K_J_mol_K": -186.0, "parting": ["Sc–C 2.37 Å, order 0.44; summed over that group's 5 donor atoms, 0.65", "Al–Cl 2.18 Å, order 0.94"], "forming": ["Sc–Cl 3.91 Å, order 0.09", "Al–C 2.06 Å, order 0.60; summed over that group's 5 donor atoms, 0.79"], "charge_on_the_first_reactants_atoms_e": 0.4, "structure_Å": "Sc 0.00 0.00 0.00; C -1.30 1.70 -2.67; H -0.60 2.54 -2.54; H -0.83 0.96 -3.33; H -2.19 2.09 -3.19; C -1.68 1.09 -1.35; C -2.10 -0.25 -1.15; H -2.16 -1.02 -1.92; C -2.37 -0.44 0.23; H -2.69 -1.36 0.71; C -2.11 0.79 0.89; H -2.21 0.98 1.96; C -1.70 1.73 -0.09; H -1.43 2.77 0.10; C 0.01 -2.50 -4.75; H 0.00 -1.47 -5.15; H -0.84 -3.04 -5.17; H 0.93 -2.98 -5.12; C -0.03 -2.50 -3.25; C 0.87 -1.82 -2.39; H 1.77 -1.28 -2.71; C 0.52 -2.06 -1.06; H 1.24 -1.97 -0.24; C -0.59 -3.02 -1.06; H -1.39 -3.03 -0.30; C -0.91 -3.22 -2.44; H -1.75 -3.83 -2.80; C 3.35 -1.27 0.51; H 2.98 -2.11 1.11; H 3.47 -1.61 -0.52; H 4.34 -0.99 0.90; C 2.43 -0.08 0.60; C 1.68 0.32 1.74; H 1.60 -0.25 2.68; C 1.07 1.57 1.47; H 0.44 2.14 2.15; C 1.42 1.94 0.15; H 1.11 2.85 -0.37; C 2.24 0.92 -0.39; H 2.68 0.91 -1.39; Al 0.38 -4.49 -0.01; Cl 0.47 -3.40 1.88; Cl 2.31 -4.92 -0.77; Cl -0.91 -6.16 0.12"}, {"no_barrier": "On the potential the free products can fall together into an intermediate with both the old and the new bonds with no barrier. ωB97X-D3(BJ) single points at 18 places on that approach, from +8 to -116 kJ/mol over those molecules in their lowest spins, show none over 4 kJ/mol, though one between two of them wouldn't show, and that functional and basis tend to bind more than ωB97M-V does."}], "lowest_complexes_found": [{"what": "the products' complex", "enthalpy_over_the_free_reactants_at_298_K_kJ_mol": {"ωB97M-V": -186.8, "PW6B95-D3(BJ)": -187.5, "PBE0-D3(BJ)": -189.9, "r²SCAN-D4": -177.4, "range": "12.5 kJ/mol, 7% of their mean size", "signs": "agree"}, "entropy_at_298_K_J_mol_K": -189.1, "parting": ["Sc–C 4.70 Å, order 0.00", "Al–Cl 2.29 Å, order 0.63"], "forming": ["Sc–Cl 2.57 Å, order 0.57", "Al–C 2.22 Å, order 0.45; summed over that group's 5 donor atoms, 2.17"], "other_bonds_between_the_two": ["Sc–Cl 2.57 Å, order 0.54"], "charge_on_the_first_reactants_atoms_e": 0.12}, {"what": "an intermediate with both the old and the new bonds", "enthalpy_over_the_free_reactants_at_298_K_kJ_mol": {"ωB97M-V": -163.1, "PW6B95-D3(BJ)": -158.2, "PBE0-D3(BJ)": -166.7, "r²SCAN-D4": -159.4, "range": "8.5 kJ/mol, 5% of their mean size", "signs": "agree"}, "entropy_at_298_K_J_mol_K": -194.1, "parting": ["Sc–C 2.65 Å, order 0.32; summed over that group's 5 donor atoms, 0.42", "Al–Cl 2.22 Å, order 0.75"], "forming": ["Sc–Cl 2.57 Å, order 0.53", "Al–C 2.03 Å, order 0.72; summed over that group's 5 donor atoms, 0.99"], "charge_on_the_first_reactants_atoms_e": 0.2}, {"what": "the reactants' complex", "enthalpy_over_the_free_reactants_at_298_K_kJ_mol": {"ωB97M-V": -123.3, "PW6B95-D3(BJ)": -114.7, "PBE0-D3(BJ)": -129.5, "r²SCAN-D4": -126.4, "range": "14.8 kJ/mol, 12% of their mean size", "signs": "agree"}, "entropy_at_298_K_J_mol_K": -172.5, "parting": ["Sc–C 2.49 Å, order 0.36; summed over that group's 5 donor atoms, 0.93", "Al–Cl 2.12 Å, order 1.11"], "forming": ["Sc–Cl 5.78 Å, order 0.00", "Al–C 2.13 Å, order 0.55; summed over that group's 5 donor atoms, 0.67"], "charge_on_the_first_reactants_atoms_e": 0.43}]}], "rates": {"°C": [100, 200, 300, 400], "log10_rate_constant_cm3_per_molecule_and_s": {"ωB97M-V": [-9.6, -9.6, -9.6, -9.9], "PW6B95-D3(BJ)": [-9.6, -9.6, -9.7, -10.3], "PBE0-D3(BJ)": [-9.6, -9.6, -9.5, -9.6], "r²SCAN-D4": [-9.6, -9.6, -9.6, -9.6], "range": [0.0, 0.0, 0.2, 0.7]}, "ωB97M-V_log10_chance_per_collision": [0.0, 0.0, 0.0, -0.4], "ωB97M-V_limited_at_300_°C_by": "the reactants' meeting, so this is only a ceiling, and the need to line up can make the real rate far lower", "ωB97M-V_tunnelling_factor_at_the_highest_saddle": [1.0, 1.0, 1.0, 1.0]}, "doubts": ["Some of these results are doubtful; see the notes after them."], "notes_on_the_results": {"doubts": ["Its highest saddle lies below the free reactants in electronic energy, where transition-state theory overstates the rate. No barrier was sought on the way into the complex before it."]}, "run_times": ["search over shapes, conformers and spins, with the learned potential OrbMol-v2, 2 runs (28 to 40 atoms): 228 to 339 s each on 16 vCPUs (AMD EPYC).", "ωB97X-D3(BJ) relaxations and vibrations, and single points in four functionals, in PySCF, 2 runs (28 to 40 atoms): 4,532 to 10,749 s each on 16 vCPUs (AMD EPYC).", "search over shapes, conformers and spins, with the learned potential OrbMol-v2, 2 runs (4 to 16 atoms): 13 to 61 s each on 4 vCPUs (AMD EPYC).", "ωB97X-D3(BJ) relaxations and vibrations, and single points in four functionals, in PySCF (4 atoms): 68 s on 4 vCPUs (AMD EPYC).", "ωB97X-D3(BJ) relaxations and vibrations, and single points in four functionals, in PySCF (16 atoms): 974 s on 8 vCPUs (AMD EPYC).", "search for a reaction's path, with the learned potential OrbMol-v2 (44 atoms): 3,632 s on 16 vCPUs (AMD EPYC).", "ωB97X-D3(BJ) saddle search and vibrations, and single points in four functionals, in PySCF (44 atoms): 12,081 s on 32 vCPUs (AMD EPYC).", "ωB97X-D3(BJ) single points along a path, in PySCF (44 atoms): 2,675 s on 32 vCPUs (AMD EPYC).", "ωB97X-D3(BJ) relaxation of a complex, its vibrations, and single points in four functionals, in PySCF, 3 runs (44 atoms): 19,557 to 26,713 s each on 32 vCPUs (AMD EPYC, Intel Xeon)."]}